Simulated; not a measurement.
{"formula": "La3Y13O24", "space_group": "C2", "property": "surface energy and band edges", "of": {"face": "(1 1 -1)", "terminations": ["YO2, with Y2O at 0.26 Å beneath it as cut", "YO, with LaYO5 at 0.28 Å beneath it as cut"]}, "method": {"name": "r²SCAN on a slab", "program": "dft"}, "notes": ["The cut breaks 11.0 Y–O (2.26 to 2.36 Å) and 3.7 La–O (2.35 to 2.44 Å) bonds per nm², for the two new faces together.", "The slab's two sides differ, so its energy and stress are their means, and any pair of numbers is in the order of the terminations.", "The slab is bare and stoichiometric. A learned potential (PET-OMat) chose its cut.", "The remaining notes are on the crystal's structure and ground state.", "The gap in r²SCAN is typically 20 to 30% too narrow, by our tests."], "caution": "Some of these results are doubtful; see the notes after them.", "values": {"mean_surface_energy_J_per_m2": null, "ionisation_energy_eV": null, "electron_affinity_eV": null}, "structure": {"cell": {"a": 15.157, "b": 10.759, "c": 10.746, "beta": 134.78}, "sites": [["La", "2a", 0, 0, 0], ["La", "4c", 0.2199, 0.5264, 0.9707], ["Y", "2a", 0, 0.4899, 0], ["Y", "2b", 0, 0.0599, 0.5], ["Y", "2b", 0, 0.5624, 0.5], ["Y", "4c", 0.0048, 0.7742, 0.2538], ["Y", "4c", 0.0065, 0.2806, 0.2618], ["Y", "4c", 0.2191, 0.0282, 0.4716], ["Y", "4c", 0.2476, 0.7792, 0.7123], ["Y", "4c", 0.2492, 0.2751, 0.7792], ["O", "4c", 0.0971, 0.406, 0.7005], ["O", "4c", 0.0968, 0.6467, 0.9926], ["O", "4c", 0.098, 0.9076, 0.4873], ["O", "4c", 0.1056, 0.153, 0.2232], ["O", "4c", 0.1229, 0.1422, 0.771], ["O", "4c", 0.1275, 0.9043, 0.9759], ["O", "4c", 0.1298, 0.636, 0.478], ["O", "4c", 0.131, 0.4204, 0.2822], ["O", "4c", 0.1329, 0.3649, 0.0162], ["O", "4c", 0.134, 0.6855, 0.7497], ["O", "4c", 0.1421, 0.1761, 0.5242], ["O", "4c", 0.1487, 0.8749, 0.2736]], "relaxed_in": "r²SCAN", "starting_structure": "a guess, made by putting other elements into another crystal's structure, and relaxing or resizing it with learned potentials", "slab": {"atoms": 120, "thickness_A": 22.8, "surface_cell": {"a": 9.29, "b": 9.33, "gamma": 109.4}}}, "ground_state": {"method": "r²SCAN", "program": "dft", "energy_above_hull_meV_per_atom": 17, "magnetic_order": "none"}, "notes_on_the_results": {"notes": ["As cut, the slab has an electric field inside, from a polar cut or from charge that passes between its sides, and it wasn't relaxed. Another termination of this face needn't have one. Such a field tilts a slab's levels, and makes its energy depend on its thickness. So its figures are unreliable, and none is given as a value."], "on_the_method": {"known_error": "None applies, since it gives no value."}}, "run_times": {"this_property": ["The learned potential PET-OMat, first guess at the structure, which DFT may not use (40 atoms): 9 s on 4 vCPUs (AMD EPYC).", "The learned potential PET-OMat, screening and relaxations of candidate slabs, 5 runs: from 70 s (at most 128 atoms, 1 face) to 5.0 min (at most 128 atoms, 12 faces) on 16 vCPUs (AMD EPYC), summing to 15 min.", "r²SCAN single point, 16 runs: from 19 s (40 atoms, 32 k-points) to 3.9 min (240 atoms, 4 k-points, cell with vacuum) on 16 vCPUs (AMD EPYC), summing to 23 min.", "r²SCAN relaxation in a fixed cell, 4 runs (4 k-points, cell with vacuum): from 27 s (80 atoms, 5 steps) to 6.5 min (240 atoms, 6 steps) on 16 vCPUs (AMD EPYC), summing to 11 min.", "r²SCAN single point with band energies, 2 runs (bands at 14 k-points, cell with vacuum): 3.3 min (120 atoms, 9 k-points) and 14 min (240 atoms, 4 k-points) on 16 vCPUs (AMD EPYC).", "r²SCAN single point with band energies, 2 runs (40 atoms, bands at 1 k-point): 24 s (2×2×2 k-mesh) and 36 s (16 k-points) on 4 vCPUs (AMD EPYC).", "HSE06 single point with band energies (40 atoms, 2×2×2 k-mesh, bands at 1 k-point): 91 s on 16 vCPUs (Intel Xeon).", "HSE06 single point, 2 runs (cell with vacuum): 2.1 min (80 atoms, 4 k-points) and 2.7 min (160 atoms, 1 k-point) on 16 vCPUs (AMD EPYC).", "Together these used 19 vCPU-hours.", "These runs were for 6 cuts of its faces together."]}}